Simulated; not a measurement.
{"formula": "Cs3CoO2", "space_group": "Pnma", "property": "orbital make-up of the electronic states", "method": {"name": "r²SCAN+rVV10, with Löwdin's projections of the states", "program": "our DFT code", "known_error": "In our tests on 61 crystals, our DFT code and VASP agreed within 0.05 eV on a centre and 1 point on a share nine times in ten, but another choice of orbitals often changes a share by 10 to 60% of itself, and typically moves a centre by 0.1 eV, or by 0.3 for an early metal's d and 0.7 for a metal's p."}, "notes": ["Our DFT code projects the states on free atoms' orbitals, made orthogonal by Löwdin's method, and our own script averages over energy, so counts and shares are approximate.", "A shell's centre is the mean energy of the middle 80% of its filled states, over all its element's atoms, and its marks are the means around their 10% and 90% points. Its count includes its share of the bonds, so a formally empty shell has one too.", "What a shell has below the lowest energy that is counted, as in the 2s bands of N, O and F, is left out, so its count can be short.", "Energies are from the valence-band top, and states are counted down to −12 eV, or −17 for Cs 5p. A shell may have gaps between its marks, so its centre is a mean and needn't be a level. Weight in a distant band can pull a mark far out, and the centre too.", "The shares of the highest filled and the lowest empty state are means over any states that are degenerate with them. Those within 0.3 eV can differ, since a flatter band nearby can outweigh that state.", "The empty d shell of Cs isn't projected on, so the other atoms' shares take in part of that weight.", "These states are calculated without spin–orbit coupling, which would split Cs 5p.", "The remaining notes are on the crystal's structure and ground state.", "Without a U, the gap in r²SCAN+rVV10 of a compound with moments on an open d shell can be several times too narrow.", "r²SCAN+rVV10 can choose the wrong magnetic order, or give one to a crystal that really has none."], "caution": "Some of these results are doubtful; see the notes after them.", "values": {"filled_shells": {"Cs 5p": {"electrons_per_atom": 5.9, "centre_eV": -9.91, "lower_mark_eV": -10.9, "upper_mark_eV": -9.2}, "Co 3d": {"electrons_per_atom": 7.5, "centre_eV": -1.69, "lower_mark_eV": -4.6, "upper_mark_eV": 0.0}, "O 2p": {"electrons_per_atom": 5.3, "centre_eV": -3.25, "lower_mark_eV": -5.0, "upper_mark_eV": -1.7}}, "shares_within_0.3_eV_of_the_valence_band_top_percent": {"Co 3d": 91, "O 2p": 3, "the rest": 6}, "shares_within_0.3_eV_of_the_conduction_band_bottom_percent": {"O 2p": 6, "Co 3d": 5, "the rest": 89}, "shares_of_the_highest_filled_state_percent": {"Co 3d": 93, "O 2p": 3, "the rest": 4}, "shares_of_the_lowest_empty_state_percent": {"O 2p": 8, "Co 3d": 2, "the rest": 90}}, "structure": {"cell": {"a": 12.745, "b": 8.031, "c": 6.391}, "sites": [["Cs", "4c", 0.1085, 0.25, 0.2228], ["Cs", "8d", 0.1354, 0.4983, 0.7025], ["Co", "4c", 0.3805, 0.25, 0.7124], ["O", "4c", 0.2878, 0.25, 0.5108], ["O", "4c", 0.4676, 0.25, 0.9233]], "relaxed_in": "r²SCAN+rVV10", "starting_structure": "a guess, made by putting other elements into another crystal's structure, and relaxing or resizing it with learned potentials"}, "ground_state": {"method": "r²SCAN+rVV10", "program": "our DFT code", "energy_above_hull_meV_per_atom": 0, "magnetic_order": "antiferromagnetic"}, "notes_on_the_results": {"notes": ["The highest energy at which Cs 5p holds most of the states is −9.05 eV, and the next band begins 3.80 eV above that.", "The rest of the states lies in shells that aren't named, such as most elements' outer s, or in no orbital, as between the atoms. At the conduction-band bottom it is so large that the named shells are a poor description. Most metals' empty p shells aren't projected on, so their neighbours' counts and shares take in part of that weight.", "The remaining notes are on the crystal's structure and ground state.", "An estimate puts this formula's other structure higher. It rests on a stored DFT result in our DFT code's r²SCAN, shifted by a fit to the scale of our DFT code's r²SCAN+rVV10. Only the shift depends on a structure that a learned potential relaxed."]}, "run_times": {"this_property": ["Our DFT code, r²SCAN+rVV10 single point with density of states (24 atoms, 64 k-points, 14×14×14 k-mesh for the density of states, spin-polarised): 33 min on 16 vCPUs (Intel Xeon)."]}}